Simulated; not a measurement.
{"material": "Fm-3m PaN(111) on Pn-3m SiC₂N₄(111)", "family": "metals on semiconductors and insulators", "design": {"substrate": "SiC2N4", "film": "PaN", "fit": 1}, "method": "One abrupt interface between two stoichiometric slabs in vacuum, at 0 K, with the film strained to the substrate. Indices are on the axes of each space group's standard setting. Each crystal was relaxed beforehand in r²SCAN+rVV10 in VASP. The learned potential PET-MAD ranked its faces and endings, and with D3 chose the arrangement, and but for magnetic metals and some other magnets set the film's thinning and inner displacements and each slab's far face, which DFT holds as they are. r²SCAN+rVV10 in our DFT code (PAW, 480 eV, dipole correction) relaxed up to 6 Å on each side of the interface, and the same atoms of each slab alone, for up to three pairs of endings. The values are those of the pair with the highest work of separation less the cost of its two cuts, which is the potential's less what the bare slabs gain in DFT. Band edges are those of the unstrained bulk crystals in HSE06, plus any spin–orbit shift from r²SCAN in VASP, lined up by the atoms' potentials in each slab's middle, and followed to the interface along any field there.", "check_against_measurements": {"summary": "The barriers were compared with published measurements on 249 pairs, whatever face was measured and with a pair's two barriers related by its measured gap, and were 0.45 eV off for electrons and 0.53 for holes (root mean square), with the largest misses on wide gaps. Their differences between two substrates under one metal beat predicting none, though for electrons only narrowly without the gaps of over 5 eV, but those between two metals on one substrate didn't: they were 0.44 eV off against 0.38, though 70% of those measured at 0.2 eV or more had the right sign. The works were compared with those of 62 pairs, mostly from liquid drops on ceramics or glass and then raised by 28% (the median by which the solid metals' calculated surface energies exceed their liquids' measured surface tensions), and were 0.76 J/m² too high on average, most of all on nitrides, SiC and diamond, and their differences were worse than predicting none (1.04 against 0.54 J/m²). The dipole is unchecked. Where two metals' barriers were calculated to differ by 0.65 eV or more, the measured difference was typically a third of that, so a ranking of metals is the calculation's, and may not hold in real contacts. The 25 electron barriers that were calculated at 0.6 eV or less, with 1.5 eV or more for holes, were 0.5 eV too low on average. About a fifth of the library was added after this comparison: most of its magnets, ordered alloys and semimetals, every crystal of over 24 atoms, and those with Pr, Nd or a noble gas. Eleven electron barriers with those metals, seven of them Cr's, were then 0.77 eV off, or 0.43 without Cr on BN, which was 2.2 eV too low. Three more were stopped unfinished.", "properties": {"electron barrier": {"bar": "missed, with an error in a change of substrate of 0.63 eV, against a bar of 0.40 and 1.31 for predicting no change", "least_change_taken_as_resolved": "0.65 eV"}, "hole barrier": {"bar": "missed, with an error in a change of substrate of 0.80 eV, against a bar of 0.40 and 1.71 for predicting no change", "least_change_taken_as_resolved": "0.8 eV"}}, "failed": {"a barrier's change between two metals on one substrate": "an error of 0.44 eV, against a bar of 0.40 and 0.38 for predicting no change", "work of separation": "an error in a change of 1.04 J/m², against a bar of 0.45 and 0.54 for predicting no change"}}, "warnings": ["Nothing tests how far the two crystals would react in time, or whether this interface could be grown. Other faces, endings or oxygen contents can give very different values."], "caution": "Some of these results are doubtful; see the notes after them.", "substrate": {"formula": "SiC2N4", "space_group": "Pn-3m", "lattice_lengths_A": [6.639, 6.639, 6.639], "face": "(111)", "cells_in_the_ending": 1, "outer_planes_before_relaxing": "SiN, N₃ at 0.8 Å, C₄ at 1.2 Å, N₃ at 1.6 Å", "on_the_relaxed_bare_face": "each element's outermost atom lies at a depth of 0.0 Å for N, 0.4 Å for C and 0.8 Å for Si", "hse06_gap_eV": 5.56, "r2scan_rvv10_gap_without_spin_orbit_coupling_eV": 4.79, "spin_orbit_coupling_included": false, "bare_ionisation_energy_eV": 7.36, "bare_electron_affinity_eV": 1.8}, "film": {"formula": "PaN", "space_group": "Fm-3m", "lattice_lengths_A": [4.935, 4.935, 4.935], "face": "(111)", "cells_in_the_ending": 1, "outer_planes_before_relaxing": "Pa, N at 1.4 Å, Pa at 2.8 Å", "on_the_relaxed_bare_face": "each element's outermost atom lies at a depth of 0.0 Å for Pa and 1.3 Å for N", "note": "The lattice lengths are the unstrained crystal's, and the bare levels the strained film's.", "bare_work_function_eV": 3.3}, "fit": "7 cells of PaN(111) on 1 of SiC₂N₄(111), with [3-1-2] along [10-1], in 76.4 Å² and 140 atoms; the film is strained by +1.7% and +1.7% in the plane and −2.7% along its normal", "values": {"electron_barrier_eV": 1.94, "hole_barrier_eV": 3.62, "work_of_separation_J_per_m2": 2.03, "shortest_distance_across_A": 2.36, "interface_dipole_eV": -0.44}, "standard_errors": {"electron_barrier_eV": 0.09, "hole_barrier_eV": 0.09, "interface_dipole_eV": 0.09}, "definitions": {"electron_barrier_eV": "The substrate's conduction edge less the Fermi level.", "hole_barrier_eV": "The Fermi level less the substrate's valence edge.", "work_of_separation_J_per_m2": "The energy to part the interface into two relaxed slabs, with the film still strained.", "shortest_distance_across_A": "The shortest distance between an atom of the substrate and one of the film.", "interface_dipole_eV": "How far joining raises the film's levels against the substrate's, from where a common vacuum level puts them.", "standard_errors": "Rough allowances for tied endings, a field in a slab, charge in r²SCAN's bands or a semimetal's gap on the k-mesh. They aren't statistical, and leave out the method's own error."}, "search": ["the learned potential PET-MAD, with D3's dispersion, relaxed 32 placings of 2 pairs of endings, and has a work of separation of 2.11 J/m² for this one", "SiC₂N₄ ends, before relaxing and in one cell of its face, in SiN, N₃ at 0.8 Å, C₄ at 1.2 Å, N₃ at 1.6 Å", "PaN ends, before relaxing and in one cell of its face, in Pa, N at 1.4 Å, Pa at 2.8 Å"], "other_endings": ["in the same DFT with PaN ending in N, Pa at 1.4 Å, N at 2.8 Å, which ranks 1.21 J/m² behind: electron barrier 3.14 eV, hole barrier 2.43 eV, dipole −0.64 eV and work of separation 0.63 J/m², with a bare work function of 4.30 eV for PaN and N–Si nearest across (its joined cell's furthest atom, of N, moved 0.52 Å; less sure, for states deep in a bare slab's gap and a rearranged bare slab)"], "bonding": "shortest distance across 2.36 Å (Pa–C, the film's atom first); contacts within 1.17 times their covalent radii and 0.7 Å of both atoms' shortest: Pa–C 9.2 per nm² at 2.36–2.77 Å, Pa–N 17.0 per nm² at 2.39–3.14 Å, Pa–Si 2.6 per nm² at 2.72–2.97 Å", "structure": {"cell_A": [[9.39, 0.0, 0.0], [-4.695, 8.132, 0.0], [0.0, 0.0, 44.8]], "symbols": "N Si N N N C C C C N N N Si N N Si N N N C C C C N N N Si N N Si N N N C C C C N N N Si N N Si N N N C C C C N N N Si N N Si N N N C C C C N N N Si N N Pa N Pa N Pa N Pa N Pa N Pa N Pa N Pa N Pa N Pa N Pa N Pa N Pa N Pa N Pa N Pa N Pa N Pa N Pa N Pa N Pa N Pa N Pa N Pa N Pa N Pa N Pa N Pa N Pa N Pa N Pa N Pa N Pa N Pa N Pa", "substrate_atoms": 70, "positions_from_the_learned_potential_A": [[8.86, 0.62, 7.18], [-0.16, 5.29, 8.58], [1.47, 5.18, 8.56], [-1.08, 3.93, 8.37], [-0.88, 6.76, 8.58], [9.13, 0.3, 8.3], [2.37, 4.34, 8.66], [7.15, 3.52, 8.46], [-0.58, 7.96, 8.7], [3.31, 3.6, 8.71], [6.02, 3.11, 8.49], [4.3, 0.99, 8.8], [4.57, 2.59, 9.27], [-4.64, 8.08, 9.47], [4.73, 2.71, 10.91], [-4.69, 8.13, 11.09], [-3.33, 7.33, 11.73], [3.33, 7.34, 11.74], [0.01, 1.57, 11.76], [4.69, 2.71, 12.12], [-2.35, 6.78, 12.12], [2.35, 6.78, 12.12], [-0.0, 2.71, 12.12], [-1.37, 6.21, 12.52], [1.37, 6.21, 12.52], [-0.0, 3.84, 12.52], [0.0, 5.42, 13.08], [4.69, 2.71, 13.32], [0.0, 5.42, 14.75], [4.69, 2.71, 15.0], [6.06, 1.92, 15.56], [3.33, 1.92, 15.56], [4.69, 4.29, 15.56], [0.0, 5.42, 15.96], [7.04, 1.36, 15.96], [2.35, 1.36, 15.96], [4.69, 5.42, 15.96], [8.02, 0.79, 16.36], [1.37, 0.79, 16.36], [4.69, 6.55, 16.36], [0.0, 0.0, 16.91], [0.0, 5.42, 17.16], [0.0, 0.0, 18.59], [-0.0, 5.42, 18.83], [1.37, 4.63, 19.39], [-1.37, 4.63, 19.39], [0.0, 7.0, 19.39], [0.0, 0.0, 19.79], [2.35, 4.07, 19.79], [-2.35, 4.07, 19.79], [4.69, -0.0, 19.79], [3.3, 3.5, 20.24], [6.07, 3.51, 20.22], [4.7, 1.13, 20.19], [4.69, 2.72, 20.64], [4.72, 8.03, 21.01], [4.66, 2.71, 22.38], [0.18, 0.11, 22.65], [-3.22, 7.55, 23.59], [3.46, 7.88, 23.63], [0.51, 1.82, 22.96], [4.85, 1.88, 23.23], [-2.63, 6.24, 23.81], [2.78, 6.69, 24.02], [0.36, 2.93, 22.45], [-1.27, 6.18, 23.52], [1.47, 6.39, 23.59], [0.24, 4.08, 22.08], [0.17, 5.27, 23.4], [4.99, 1.15, 24.22], [6.96, 0.81, 37.62], [2.94, 7.01, 36.79], [0.92, 7.39, 35.15], [6.96, 0.82, 33.86], [2.92, 7.0, 32.44], [0.91, 7.39, 31.06], [6.94, 0.81, 29.68], [2.93, 7.02, 28.27], [0.85, 7.53, 26.73], [7.04, 0.77, 25.44], [-1.09, 7.78, 37.62], [-0.41, 5.84, 36.79], [-2.43, 6.23, 35.15], [-1.09, 7.79, 33.86], [-0.43, 5.84, 32.44], [-2.44, 6.23, 31.06], [-1.12, 7.77, 29.66], [-0.43, 5.85, 28.24], [-2.46, 6.25, 26.92], [-1.18, 7.74, 25.34], [1.6, 5.46, 37.62], [2.27, 3.52, 36.79], [0.25, 3.91, 35.15], [1.59, 5.46, 33.86], [2.25, 3.52, 32.44], [0.24, 3.91, 31.06], [1.57, 5.47, 29.71], [2.27, 3.48, 28.34], [0.18, 3.85, 26.92], [1.68, 5.46, 25.74], [4.95, 6.62, 37.62], [5.62, 4.68, 36.79], [3.6, 5.07, 35.15], [4.94, 6.62, 33.86], [5.61, 4.68, 32.44], [3.59, 5.07, 31.06], [4.92, 6.63, 29.66], [5.64, 4.67, 28.29], [3.68, 5.04, 27.0], [4.9, 6.63, 25.37], [-1.76, 4.29, 37.62], [-1.08, 2.36, 36.79], [6.28, 2.75, 35.15], [-1.76, 4.3, 33.86], [-1.1, 2.36, 32.44], [6.28, 2.75, 31.06], [-1.73, 4.3, 29.68], [-1.11, 2.35, 28.23], [6.27, 2.73, 26.84], [-1.84, 4.48, 25.44], [0.93, 1.97, 37.62], [1.6, 0.04, 36.79], [8.97, 0.42, 35.15], [0.92, 1.98, 33.86], [1.58, 0.04, 32.44], [8.96, 0.42, 31.06], [0.87, 1.95, 29.69], [1.58, 0.04, 28.23], [9.03, 0.44, 26.8], [0.95, 2.09, 25.5], [4.28, 3.13, 37.62], [4.95, 1.2, 36.79], [2.93, 1.58, 35.15], [4.27, 3.14, 33.86], [4.94, 1.2, 32.44], [2.92, 1.58, 31.06], [4.28, 3.12, 29.71], [4.94, 1.18, 28.25], [2.92, 1.55, 26.85], [4.26, 3.13, 25.66]], "relaxed_positions_A": [[8.86, 0.62, 7.18], [-0.16, 5.29, 8.58], [1.47, 5.18, 8.56], [-1.08, 3.93, 8.37], [-0.88, 6.76, 8.58], [9.13, 0.3, 8.3], [2.37, 4.34, 8.66], [7.15, 3.52, 8.46], [-0.58, 7.96, 8.7], [3.31, 3.6, 8.71], [6.02, 3.11, 8.49], [4.3, 0.99, 8.8], [4.57, 2.59, 9.27], [-4.64, 8.08, 9.47], [4.73, 2.71, 10.91], [-4.69, 8.13, 11.09], [-3.33, 7.33, 11.73], [3.33, 7.34, 11.74], [0.01, 1.57, 11.76], [4.69, 2.71, 12.12], [-2.35, 6.78, 12.12], [2.35, 6.78, 12.12], [0.0, 2.71, 12.12], [-1.37, 6.21, 12.52], [1.37, 6.21, 12.52], [0.0, 3.84, 12.52], [0.0, 5.42, 13.08], [4.69, 2.71, 13.32], [0.0, 5.42, 14.75], [4.69, 2.71, 15.0], [6.06, 1.92, 15.56], [3.33, 1.92, 15.56], [4.69, 4.29, 15.56], [0.0, 5.42, 15.96], [7.04, 1.36, 15.96], [2.35, 1.36, 15.96], [4.69, 5.42, 15.96], [8.02, 0.79, 16.36], [1.37, 0.79, 16.36], [4.69, 6.55, 16.36], [0.0, 0.0, 16.91], [0.0, 5.42, 17.16], [0.0, 0.0, 18.59], [0.0, 5.42, 18.83], [1.37, 4.63, 19.39], [-1.37, 4.63, 19.39], [0.0, 7.0, 19.39], [0.0, 0.0, 19.79], [2.35, 4.07, 19.79], [-2.35, 4.07, 19.79], [4.69, 0.0, 19.79], [3.34, 3.49, 20.15], [6.08, 3.49, 20.21], [4.71, 1.12, 20.22], [4.69, 2.72, 20.71], [4.75, 7.99, 20.99], [4.61, 2.79, 22.43], [0.12, 0.1, 22.65], [-3.25, 7.66, 23.62], [3.41, 7.74, 23.52], [0.3, 1.81, 22.89], [4.8, 1.81, 23.15], [-2.76, 6.28, 23.75], [2.62, 6.64, 23.86], [0.14, 2.92, 22.37], [-1.47, 6.07, 23.39], [1.5, 6.16, 23.25], [0.01, 4.06, 22.02], [0.03, 5.28, 23.33], [4.9, 0.93, 24.0], [6.86, 0.78, 37.55], [2.84, 6.98, 36.72], [0.82, 7.37, 35.08], [6.85, 0.79, 33.79], [2.82, 6.98, 32.37], [0.81, 7.37, 30.99], [6.83, 0.78, 29.59], [2.82, 6.99, 28.2], [0.78, 7.43, 26.66], [6.92, 0.78, 25.39], [-1.19, 7.75, 37.55], [-0.52, 5.82, 36.72], [-2.54, 6.2, 35.08], [-1.19, 7.76, 33.79], [-0.53, 5.82, 32.37], [-2.55, 6.2, 30.99], [-1.21, 7.76, 29.56], [-0.54, 5.82, 28.17], [-2.59, 6.2, 26.83], [-1.3, 7.75, 25.3], [1.49, 5.43, 37.55], [2.17, 3.49, 36.72], [0.15, 3.88, 35.08], [1.49, 5.44, 33.79], [2.15, 3.49, 32.37], [0.14, 3.88, 30.99], [1.48, 5.44, 29.59], [2.16, 3.48, 28.23], [0.09, 3.83, 26.79], [1.57, 5.4, 25.57], [4.85, 6.59, 37.55], [5.52, 4.66, 36.72], [3.5, 5.04, 35.08], [4.84, 6.6, 33.79], [5.5, 4.66, 32.37], [3.49, 5.04, 30.99], [4.83, 6.59, 29.57], [5.51, 4.64, 28.19], [3.57, 5.0, 26.84], [4.78, 6.54, 25.33], [-1.86, 4.27, 37.55], [-1.19, 2.33, 36.72], [6.18, 2.72, 35.08], [-1.87, 4.27, 33.79], [-1.2, 2.33, 32.37], [6.17, 2.72, 30.99], [-1.85, 4.27, 29.58], [-1.22, 2.33, 28.17], [6.18, 2.73, 26.74], [-1.95, 4.39, 25.34], [0.82, 1.94, 37.55], [1.5, 0.01, 36.72], [8.86, 0.4, 35.08], [0.82, 1.95, 33.79], [1.48, 0.01, 32.37], [8.86, 0.4, 30.99], [0.79, 1.94, 29.59], [1.47, 0.01, 28.16], [8.89, 0.41, 26.72], [0.85, 2.02, 25.42], [4.18, 3.11, 37.55], [4.85, 1.17, 36.72], [2.83, 1.56, 35.08], [4.17, 3.11, 33.79], [4.83, 1.17, 32.37], [2.82, 1.56, 30.99], [4.17, 3.09, 29.59], [4.83, 1.17, 28.16], [2.82, 1.56, 26.78], [4.15, 3.07, 25.42]], "largest_force_eV_per_A": 0.067}, "notes_on_the_results": {"known_limit": "Against measurements of liquid metals on crystals with a gap, this method's works of separation did worse than predicting no change. They are those of ideal, clean faces, and can be many times the measured ones, above all on diamond, SiC and nitrides. ", "warnings": ["The slab of SiC₂N₄ carries a field, by which its levels are put 0.60 eV lower at the interface than in its middle. The values are less sure for that.", "Alone, the slab of SiC₂N₄ has states deep in its gap, as a face that isn't fully reconstructed does. Its bare levels, the dipole and the work may therefore be far from a real surface's, and so may the line-up where the crystals hardly bond.", "The joined cell has rearranged, moving an atom of N in SiC₂N₄ by 2.0 Å, and another search could end elsewhere.", "Alone, the slab of SiC₂N₄ has rearranged, moving an atom of N by 3.1 Å. Its bare levels are that slab's, and the work is measured against it."]}, "run_times": ["structure search with the learned potential PET-MAD and D3 (140 atoms): 870 s on 16 vCPUs (AMD EPYC).", "r²SCAN+rVV10 potentials and edges of a bulk crystal in our DFT code (14 atoms): 5 s on 16 vCPUs (AMD EPYC).", "HSE06 band edges of a bulk crystal in our DFT code (14 atoms): 7 s on 16 vCPUs (AMD EPYC).", "r²SCAN+rVV10 relaxation of a slab in our DFT code, 7 runs (70 to 140 atoms): 694 to 4,373 s each on 16 vCPUs (AMD EPYC, Intel Xeon).", "r²SCAN+rVV10 single point of a slab in our DFT code, 4 runs (70 to 140 atoms): 340 to 2,839 s each on 16 vCPUs (AMD EPYC).", "r²SCAN+rVV10 relaxation of a slab in our DFT code (70 atoms): 96 s on 16 vCPUs (AMD EPYC).", "r²SCAN+rVV10 single point of a slab in our DFT code (70 atoms): 31 s on 16 vCPUs (AMD EPYC)."]}